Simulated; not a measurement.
{"formula": "BaCuO2Cl", "space_group": "Cmcm", "property": "band gap", "method": {"name": "HSE06, without phonons or spin–orbit coupling, but for the values that name the coupling", "program": "dft", "known_error": "In our tests on 80 compounds of Cu or Ag, HSE06 missed the measured gap by 0.35 eV on average, and was usually too narrow."}, "notes": ["HSE06's band edges were sought on its k-mesh, at points where the ground state's bands lie at or near their edges, and where its own levels pointed to a narrower gap. So a place that symmetry doesn't fix is usually taken from those bands, and is only rough.", "Coordinates of k are in the reciprocal axes of the conventional cell."], "structure": {"cell": {"a": 5.696, "b": 13.512, "c": 5.343}, "sites": [["Ba", "4c", 0, 0.1297, 0.25], ["Cu", "4c", 0, 0.4949, 0.25], ["O", "8e", 0.2842, 0, 0], ["Cl", "4c", 0, 0.743, 0.25]], "relaxed_in": "r²SCAN", "starting_structure": "a guess, made by putting other elements into another crystal's structure, and relaxing or resizing it with learned potentials"}, "values": {"band_gap_eV": 2.9, "gap_type": "indirect", "valence_top_at": "Γ", "conduction_bottom_at": "near k = (0.5, 0.27, 0.43)", "least_direct_gap_eV": 3.33, "least_direct_gap_at": "near k = (0.5, 0.5, 0.3)", "band_gap_with_spin_orbit_eV": 2.9}, "ground_state": {"method": "r²SCAN", "program": "dft", "energy_above_hull_meV_per_atom": 0, "band_gap_eV": 1.23, "magnetic_order": "none"}, "notes_on_the_results": {"notes": ["Spin–orbit coupling doesn't change the gap in r²SCAN on this structure, and so is taken not to change HSE06's."]}, "run_times": {"this_property": ["HSE06 single point with band energies (10 atoms, 90 k-points, bands at 6 k-points): 30 s on 16 vCPUs (Intel Xeon).", "r²SCAN+SOC single point with band energies (10 atoms, 48 k-points, with a search for the band edges over many further k-points): 20 s on 16 vCPUs (Intel Xeon).", "Together these used 13 vCPU-minutes.", "Of these, the runs added for a study of the band edges with spin–orbit coupling (methods run: r²SCAN+SOC) used 5.3 vCPU-minutes.", "A calculation may also rest on runs that weren't added for it."]}}